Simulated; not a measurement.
{"formula": "Ba2Zn5In3", "space_group": "P-4m2", "property": "plasma frequency and Fermi velocity", "method": {"name": "r²SCAN", "program": "The DFT code and BoltzTraP2 26.3.1", "known_error": "In our tests on 28 metals, its plasma frequencies missed the measured ones by 13% in the median and were mostly too high, most of all in the magnets Fe and FeSn, at 1.7 and 2.6 times the measured."}, "notes": ["BoltzTraP2 interpolated the bands from 228 irreducible k-points. The sums over the Fermi surface are at 300 K, without spin–orbit coupling. The plasma frequency is Drude's, unscreened. All electrons are taken to have one mean free path λ, which isn't calculated. Correlations that make electrons heavier are left out.", "These are the figures of the magnetic order that is given, and can change much with that order."], "caution": "The crystal's structure or ground state is in some doubt; see the notes after the results.", "structure": {"cell": {"a": 4.742, "c": 11.007}, "sites": [["Ba", "2g", 0, 0.5, 0.2347], ["Zn", "1a", 0, 0, 0], ["Zn", "1b", 0.5, 0.5, 0], ["Zn", "1c", 0.5, 0.5, 0.5], ["Zn", "2g", 0, 0.5, 0.9012], ["In", "1d", 0, 0, 0.5], ["In", "2g", 0, 0.5, 0.6513]], "relaxed_in": "r²SCAN", "starting_structure": "a guess, made by putting other elements into a known structure and scaling its cell"}, "values": {"plasma_frequency_eV": 4.21, "rms_fermi_velocity_1e5_m_per_s": 6.05, "resistivity_times_mean_free_path_1e-16_ohm_m2": 18.9, "lowest_plasma_frequency_eV": 3.55, "highest_plasma_frequency_eV": 4.51, "resistivity_times_mean_free_path_along_best_axis_1e-16_ohm_m2": 16.0, "resistivity_times_mean_free_path_along_worst_axis_1e-16_ohm_m2": 29.4, "spin_polarisation_of_current_percent": 12}, "ground_state": {"method": "r²SCAN", "program": "dft", "energy_above_hull_meV_per_atom": 99, "magnetic_order": "ferromagnetic", "kind_of_order_is_decided_in_this_method": false}, "notes_on_the_results": {"notes": ["The plasma frequency is 4.51 eV in the ab plane and 3.55 along c, with a root mean square of 4.21.", "The resistivity times λ is 16.0 × 10⁻¹⁶ Ω m² in the ab plane and 29.4 along c, with a harmonic mean of 18.9.", "The mean plasma frequency is 3.15 eV for the majority spin and 2.80 eV for the minority spin, which add in squares. In these sums the two spins have 0.24 and 0.22 states per eV and atom, with root-mean-square velocities of 6.31 and 5.77 × 10⁵ m/s. With one relaxation time, the current's spin polarisation is 12%, in favour of the majority spin.", "The remaining notes are on the crystal's structure and ground state.", "The magnetic order is undecided, since no order with opposed spins was tried. DFT often gives a metal weak moments that the real one lacks, so this one's may not be real."]}, "run_times": {"this_property": ["r²SCAN single point with band energies, 5 runs (10 atoms, 384 k-points, spin-polarised): from 26 s (bands at 40 k-points) to 73 s (bands at 320 k-points) on 16 vCPUs (AMD EPYC), summing to 3.9 min.", "BoltzTraP2, band interpolation and Boltzmann transport, 3 runs (10 atoms, 10 bands): from 7 s (40 irreducible k-points) to 11 s (228 irreducible k-points) on 4 vCPUs (AMD EPYC), summing to 27 s.", "Together these used 64 vCPU-minutes."]}}